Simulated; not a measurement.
{"series": "Ru in place of Mo at the dislocations of Mo", "what_changes": "the dislocation", "about": "These values are gathered from the members' own records, and the series may have further members that aren't given here. A pair of members is compared in the methods that have both. The methods disagree on it if two put it in opposite orders, each by more than any stated margin, and it's otherwise too close to tell if one is within that margin. Signs are counted likewise. A percentage is null where the mean size is within the margin. Agreement between methods doesn't show that they're right.", "quantities": [{"quantity": "the binding energy at the best place found, in eV (positive for attraction)", "methods_and_checks": ["Plane-wave PAW DFT, on periodic arrays of dislocations 1 to 4 nm apart. PBEsol relaxed the structures, or RPBE those of Fe, Co and Ni, and the other methods are single points. This kind of calculation narrowly missed its check against measurements. r²SCAN gave 9 of 13 bindings within a factor of 1.5 (median error 18%), while H in Al, N in Fe, O in Ta and Ag in Al were 36 to 70% too weak. Differences between like cases had 13 of 16 signs right, but a median error of 53%, where 50% was allowed. That covers only the hosts Al, Fe, Ni, Cu, Ag, Ta and W."], "members": [{"member": "1/2⟨111⟩ edge dislocation", "PBEsol": 0.9, "r²SCAN": 0.95, "RPBE": 0.86}, {"member": "1/2⟨111⟩ screw dislocation", "PBEsol": 0.58, "r²SCAN": 0.55, "RPBE": 0.54}, {"member": "1/2⟨111⟩ 71° mixed dislocation", "PBEsol": 0.76, "r²SCAN": 0.77, "RPBE": 0.71}, {"member": "⟨100⟩ edge dislocation", "PBEsol": 1.19, "r²SCAN": 1.25, "RPBE": 1.13}], "agreement": {"margin": 0.03, "all methods": {"on_each_member's_sign": {"agree": 4, "disagree": 0}, "on_each_pair's_order": {"agree": 6, "disagree": 0}}, "r²SCAN against PBEsol": {"on_each_member's_sign": {"agree": 4, "disagree": 0}, "on_each_pair's_order": {"agree": 6, "disagree": 0}, "mean_difference": 0.0225, "mean_absolute_difference_as_percent_of_the_mean_size": 4.4, "mean_absolute_difference_in_changes_between_members_as_percent_of_their_mean_size": 15.7}, "RPBE against PBEsol": {"on_each_member's_sign": {"agree": 4, "disagree": 0}, "on_each_pair's_order": {"agree": 6, "disagree": 0}, "mean_difference": -0.0475, "mean_absolute_difference_as_percent_of_the_mean_size": 5.5, "mean_absolute_difference_in_changes_between_members_as_percent_of_their_mean_size": 3.6}}}]}